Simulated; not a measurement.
{"material": "Immm Na₂PtO₂(011) on P4/mmm Ca₃BN₃(110)", "family": "junctions of semiconductors and insulators", "design": {"substrate": "Ca3BN3", "film": "Na2PtO2", "fit": 1}, "method": "One abrupt interface between two stoichiometric slabs in vacuum, at 0 K, with the film strained to the substrate. Indices are on the axes of each space group's standard setting. Each crystal was relaxed beforehand in r²SCAN+rVV10 in VASP. The learned potential PET-MAD ranked its faces and endings, and with D3 chose the arrangement, and but for magnetic metals and some other magnets set the film's thinning and inner displacements and each slab's far face, which DFT holds as they are. r²SCAN+rVV10 in our DFT code (PAW, 480 eV, dipole correction) relaxed up to 6 Å on each side of the interface, and the same atoms of each slab alone, for up to three pairs of endings. The values are those of the pair with the highest work of separation less the cost of its two cuts, which is the potential's less what the bare slabs gain in DFT. Band edges are those of the unstrained bulk crystals in HSE06, plus any spin–orbit shift from r²SCAN in VASP, lined up by the atoms' potentials in each slab's middle, and followed to the interface along any field there.", "check_against_measurements": {"summary": "The valence offsets were compared with published measurements on 103 pairs, whatever face was measured, and the conduction offsets on 40, many of them derived from measured gaps. They were 0.91 and 0.93 eV off (root mean square). Half of the valence offsets were within 0.38 eV, but 19 missed by over 1 eV, and the worst by 3.9 eV. Sorted afterwards, those with a face that is said to be made neutral by a partly filled plane, or with a warning of a field, did no better than predicting no change, and those with a gap of over 6 eV were about 1.2 eV off. The work and the dipole are unchecked. About a fifth of the library was added after this comparison: most of its magnets, ordered alloys and semimetals, every crystal of over 24 atoms, and those with Pr, Nd or a noble gas.", "properties": {"valence offset": {"bar": "missed, with a mean error in a change of 0.92 eV, against a bar of 0.35 and 1.76 for predicting no change", "least_change_taken_as_resolved": "0.95 eV"}, "conduction offset": {"bar": "missed, with a mean error in a change of 0.70 eV, against a bar of 0.35 and 1.42 for predicting no change", "least_change_taken_as_resolved": "0.95 eV"}}}, "known_limit": "Our DFT code often warns that a k-mesh, which is shifted off Γ, lacks the crystal's symmetry. For 107 bulk crystals with that warning, the HSE06 gaps were within 0.1 eV of VASP's. Its effect on the slabs is untested.", "warnings": ["Nothing tests how far the two crystals would react in time, or whether this interface could be grown. Other faces, endings or oxygen contents can give very different values."], "substrate": {"formula": "Ca3BN3", "space_group": "P4/mmm", "lattice_lengths_A": [3.545, 3.545, 8.099], "face": "(110)", "cells_in_the_ending": 1, "outer_planes_before_relaxing": "Ca₃BN₃, Ca₃BN₃ at 2.5 Å", "on_the_relaxed_bare_face": "each element's outermost atom lies at a depth of 0.0 Å for Ca, 0.0 Å for B and 0.1 Å for N", "hse06_gap_eV": 1.29, "r2scan_rvv10_gap_without_spin_orbit_coupling_eV": 0.79, "spin_orbit_coupling_included": false, "bare_ionisation_energy_eV": 2.97, "bare_electron_affinity_eV": 1.68}, "film": {"formula": "Na2PtO2", "space_group": "Immm", "lattice_lengths_A": [3.136, 4.539, 9.351], "face": "(011)", "cells_in_the_ending": 1, "outer_planes_before_relaxing": "Na, O at 0.7 Å, Pt at 1.3 Å, O at 1.9 Å", "on_the_relaxed_bare_face": "each element's outermost atom lies at a depth of 0.0 Å for Na, 0.6 Å for O and 1.2 Å for Pt", "note": "The lattice lengths are the unstrained crystal's, and the bare levels the strained film's.", "hse06_gap_eV": 3.19, "r2scan_rvv10_gap_without_spin_orbit_coupling_eV": 1.97, "spin_orbit_coupling_included": true, "bare_ionisation_energy_eV": 3.12, "bare_electron_affinity_eV": -0.07}, "fit": "5 cells of Na₂PtO₂(011) on 2 of Ca₃BN₃(110), with [5-11] along [1-1-1], in 81.2 Å² and 251 atoms; the film is strained by +3.3% and −3.5% in the plane and +0.8% along its normal", "values": {"valence_offset_eV": -1.79, "conduction_offset_eV": 0.11, "work_of_separation_J_per_m2": 0.78, "shortest_distance_across_A": 2.43, "interface_dipole_eV": -1.65, "alignment": "between types I and II, as the two conduction edges are nearly level"}, "standard_errors": {}, "definitions": {"valence_offset_eV": "The film's valence edge less the substrate's.", "conduction_offset_eV": "The film's conduction edge less the substrate's.", "work_of_separation_J_per_m2": "The energy to part the interface into two relaxed slabs, with the film still strained.", "shortest_distance_across_A": "The shortest distance between an atom of the substrate and one of the film.", "interface_dipole_eV": "How far joining raises the film's levels against the substrate's, from where a common vacuum level puts them."}, "search": ["the learned potential PET-MAD, with D3's dispersion, relaxed 32 placings, and has a work of separation of 0.91 J/m² for this one", "Ca₃BN₃ ends, before relaxing and in one cell of its face, in Ca₃BN₃, Ca₃BN₃ at 2.5 Å", "Na₂PtO₂ ends, before relaxing and in one cell of its face, in Na, O at 0.7 Å, Pt at 1.3 Å, O at 1.9 Å"], "other_endings": [], "bonding": "shortest distance across 2.43 Å (Na–N, the film's atom first); contacts within 1.17 times their covalent radii and 0.7 Å of both atoms' shortest: Na–N 4.9 per nm² at 2.43–2.51 Å, O–Ca 3.7 per nm² at 2.50–2.82 Å, Na–B 2.5 per nm² at 2.55 Å, Na–Ca 6.2 per nm² at 2.82–3.16 Å, Pt–Ca 2.5 per nm² at 3.51 Å", "structure": {"cell_A": [[5.013, 8.099, 0.0], [-5.013, 8.099, 0.0], [0.0, 0.0, 56.0]], "symbols": "Ca Ca Ca B N N N Ca Ca Ca B N N N Ca Ca Ca B N N N Ca Ca Ca B N N N Ca Ca Ca B N N N Ca Ca Ca B N N N Ca Ca Ca B N N N Ca Ca Ca B N N N Ca Ca Ca B N N N Ca Ca Ca B N N N Ca Ca Ca B N N N Ca Ca Ca B N N N Ca Ca Ca B N N N Ca Ca Ca B N N N Ca Ca Ca B N N N Ca Ca Ca B N N N Ca Ca Ca B N N N Ca Ca Ca B N N N Na O Pt O Na Na O Pt O Na Na O Pt O Na Na O Pt O Na Na O Pt O Na Na O Pt O Na Na O Pt O Na Na O Pt O Na Na O Pt O Na Na O Pt O Na Na O Pt O Na Na O Pt O Na Na O Pt O Na Na O Pt O Na Na O Pt O Na Na O Pt O Na Na O Pt O Na Na O Pt O Na Na O Pt O Na Na O Pt O Na Na O Pt O Na Na O Pt O Na Na O Pt O Na Na O Pt O Na Na O Pt O Na", "substrate_atoms": 126, "positions_from_the_learned_potential_A": [[-5.01, 8.1, 7.47], [-2.5, 10.29, 7.33], [2.51, 5.9, 7.33], [-0.0, 4.04, 7.34], [-2.51, 8.09, 7.44], [-0.01, 2.69, 7.39], [0.0, 5.39, 7.4], [-2.51, 8.1, 9.89], [0.0, 2.27, 9.84], [0.0, 5.83, 9.84], [-2.51, 12.15, 9.85], [0.0, 16.2, 9.86], [-2.51, 10.8, 9.85], [2.51, 5.39, 9.86], [0.0, 0.0, 12.35], [-2.51, 10.35, 12.35], [2.51, 5.85, 12.35], [-0.0, 4.05, 12.35], [-2.51, 8.1, 12.35], [-0.0, 2.7, 12.35], [-0.0, 5.4, 12.35], [-2.51, 8.1, 14.86], [0.0, 2.25, 14.86], [-0.0, 5.85, 14.86], [-2.51, 12.15, 14.86], [0.0, 0.0, 14.86], [-2.51, 10.8, 14.86], [2.51, 5.4, 14.86], [-5.01, 8.1, 17.37], [-2.51, 10.35, 17.37], [2.51, 5.85, 17.37], [0.0, 4.05, 17.37], [-2.51, 8.1, 17.37], [0.0, 2.7, 17.37], [0.0, 5.4, 17.37], [-2.51, 8.1, 19.87], [0.0, 2.25, 19.87], [0.0, 5.85, 19.87], [2.51, 4.05, 19.87], [-5.01, 8.1, 19.87], [-2.51, 10.8, 19.87], [2.51, 5.4, 19.87], [0.0, 0.0, 22.38], [-2.51, 10.35, 22.38], [2.51, 5.85, 22.38], [0.0, 4.05, 22.38], [-2.51, 8.1, 22.38], [0.0, 2.7, 22.38], [0.0, 5.4, 22.38], [-2.51, 8.1, 24.84], [-0.02, 2.28, 24.89], [0.02, 5.79, 24.88], [-2.51, 12.14, 24.9], [5.01, 8.1, 24.84], [-2.52, 10.79, 24.91], [2.51, 5.38, 24.83], [-5.01, 8.11, 27.11], [-2.47, 10.31, 27.6], [2.48, 6.0, 27.8], [-0.01, 3.91, 27.36], [-2.44, 8.1, 27.24], [-0.02, 2.56, 27.42], [0.0, 5.26, 27.35], [0.0, 8.1, 7.47], [2.51, 10.29, 7.33], [-2.5, 5.9, 7.33], [-0.0, 12.14, 7.34], [2.5, 8.09, 7.44], [-0.01, 10.79, 7.39], [0.0, 13.49, 7.4], [2.51, 8.1, 9.89], [0.0, 10.37, 9.84], [0.0, 13.92, 9.84], [-2.51, 4.05, 9.85], [0.0, 8.1, 9.86], [2.5, 10.8, 9.85], [-2.5, 5.39, 9.86], [-0.0, 8.1, 12.35], [2.51, 10.35, 12.35], [-2.51, 5.85, 12.35], [-0.0, 12.15, 12.35], [2.51, 8.1, 12.35], [-0.0, 10.8, 12.35], [0.0, 13.49, 12.35], [2.51, 8.1, 14.86], [-0.0, 10.35, 14.86], [-0.0, 13.95, 14.86], [2.51, 12.15, 14.86], [-0.0, 8.1, 14.86], [2.51, 10.8, 14.86], [-2.51, 5.4, 14.86], [0.0, 8.1, 17.37], [2.51, 10.35, 17.37], [-2.51, 5.85, 17.37], [0.0, 12.15, 17.37], [2.51, 8.1, 17.37], [0.0, 10.8, 17.37], [0.0, 13.49, 17.37], [2.51, 8.1, 19.87], [0.0, 10.35, 19.87], [0.0, 13.95, 19.87], [2.51, 12.15, 19.87], [0.0, 8.1, 19.87], [2.51, 10.8, 19.87], [-2.51, 5.4, 19.87], [0.0, 8.1, 22.38], [2.51, 10.35, 22.38], [-2.51, 5.85, 22.38], [0.0, 12.15, 22.38], [2.51, 8.1, 22.38], [0.0, 10.8, 22.38], [0.0, 13.49, 22.38], [2.5, 8.1, 24.85], [0.02, 10.4, 24.88], [-0.02, 13.92, 24.89], [-2.51, 4.06, 24.9], [-0.0, 8.1, 24.8], [2.51, 10.82, 24.84], [-2.52, 5.41, 24.91], [-0.02, 8.08, 27.03], [2.48, 10.21, 27.79], [-2.48, 5.89, 27.61], [-0.02, 12.3, 27.36], [2.41, 8.1, 27.24], [-0.0, 10.95, 27.35], [-0.02, 13.65, 27.42], [3.08, 6.5, 48.67], [1.58, 4.88, 48.08], [0.47, 6.5, 47.44], [-0.65, 4.88, 46.81], [2.81, 4.88, 46.1], [-0.05, 4.88, 44.61], [-1.59, 6.5, 43.92], [2.31, 6.51, 43.3], [1.19, 4.9, 42.68], [-0.33, 6.51, 41.99], [1.85, 4.88, 40.5], [0.32, 6.5, 39.81], [-0.79, 4.89, 39.19], [-1.91, 6.52, 38.57], [1.58, 6.51, 37.88], [-1.25, 6.5, 36.39], [2.23, 6.5, 35.69], [1.12, 4.89, 35.07], [0.0, 6.5, 34.45], [-1.53, 4.89, 33.78], [0.65, 6.48, 32.26], [-0.96, 4.87, 31.58], [2.95, 4.86, 30.87], [1.87, 6.46, 30.13], [0.25, 4.85, 29.72], [3.08, 9.74, 48.67], [1.58, 8.12, 48.08], [0.47, 9.74, 47.44], [-0.65, 8.12, 46.81], [2.81, 8.12, 46.1], [-0.05, 8.12, 44.61], [-1.59, 9.74, 43.92], [2.31, 9.75, 43.3], [1.19, 8.14, 42.68], [-0.33, 9.75, 41.99], [1.85, 8.12, 40.5], [0.32, 9.74, 39.81], [-0.79, 8.13, 39.19], [-1.91, 9.76, 38.57], [1.58, 9.75, 37.88], [-1.25, 9.74, 36.39], [2.23, 9.74, 35.69], [1.12, 8.13, 35.07], [0.0, 9.75, 34.45], [-1.54, 8.12, 33.81], [0.65, 9.76, 32.26], [-0.98, 8.12, 31.67], [2.95, 8.12, 30.83], [1.87, 9.78, 30.12], [0.31, 8.12, 29.83], [-1.94, 4.88, 48.67], [1.58, 11.36, 48.08], [0.47, 12.98, 47.44], [-0.65, 11.36, 46.81], [2.81, 11.36, 46.1], [-0.05, 11.36, 44.61], [-1.59, 12.98, 43.92], [-2.7, 4.89, 43.3], [1.19, 11.37, 42.68], [-0.33, 12.99, 41.99], [1.85, 11.36, 40.5], [0.32, 12.98, 39.81], [-0.79, 11.37, 39.19], [-1.91, 12.99, 38.57], [1.58, 12.99, 37.88], [-1.25, 12.98, 36.39], [-2.78, 4.88, 35.69], [1.12, 11.37, 35.07], [0.0, 12.99, 34.45], [-1.53, 11.35, 33.78], [0.63, 12.99, 32.25], [-0.96, 11.37, 31.58], [2.95, 11.38, 30.86], [1.93, 13.02, 30.11], [0.25, 11.39, 29.72], [-1.94, 8.12, 48.67], [-3.44, 6.5, 48.08], [-4.55, 8.12, 47.44], [-0.65, 14.6, 46.81], [-2.21, 6.5, 46.1], [-0.05, 14.6, 44.61], [3.42, 8.12, 43.92], [-2.7, 8.13, 43.3], [-3.82, 6.52, 42.68], [4.68, 8.13, 41.99], [-3.17, 6.5, 40.5], [-4.69, 8.12, 39.81], [-0.79, 14.61, 39.19], [3.1, 8.14, 38.57], [-3.43, 8.13, 37.88], [3.76, 8.12, 36.39], [-2.78, 8.12, 35.69], [-3.89, 6.51, 35.07], [-0.01, 0.03, 34.47], [3.47, 6.5, 33.79], [-4.48, 8.12, 32.3], [4.0, 6.49, 31.58], [-2.06, 6.52, 30.96], [-3.23, 8.12, 30.42], [0.3, 14.55, 29.74], [-1.94, 11.36, 48.67], [-3.44, 9.74, 48.08], [0.47, 3.26, 47.44], [-0.65, 1.64, 46.81], [-2.21, 9.74, 46.1], [-0.05, 1.64, 44.61], [-1.59, 3.26, 43.92], [-2.7, 11.37, 43.3], [-3.82, 9.76, 42.68], [-0.33, 3.27, 41.99], [-3.17, 9.74, 40.5], [0.32, 3.26, 39.81], [-0.79, 1.65, 39.19], [-1.91, 3.28, 38.57], [1.58, 3.27, 37.88], [-1.25, 3.26, 36.39], [-2.78, 11.36, 35.69], [-3.89, 9.75, 35.07], [0.0, 3.27, 34.45], [3.47, 9.75, 33.79], [0.63, 3.25, 32.24], [-1.02, 1.65, 31.58], [-2.06, 9.73, 30.96], [1.93, 3.23, 30.12], [0.29, 1.69, 29.74]], "relaxed_positions_A": [[-5.01, 8.1, 7.47], [-2.5, 10.29, 7.33], [2.51, 5.9, 7.33], [-0.0, 4.04, 7.34], [-2.51, 8.09, 7.44], [-0.01, 2.69, 7.39], [0.0, 5.39, 7.4], [-2.51, 8.1, 9.89], [0.0, 2.27, 9.84], [0.0, 5.83, 9.84], [-2.51, 12.15, 9.85], [0.0, 16.2, 9.86], [-2.51, 10.8, 9.85], [2.51, 5.39, 9.86], [0.0, 0.0, 12.35], [-2.51, 10.35, 12.35], [2.51, 5.85, 12.35], [0.0, 4.05, 12.35], [-2.51, 8.1, 12.35], [0.0, 2.7, 12.35], [0.0, 5.4, 12.35], [-2.51, 8.1, 14.86], [0.0, 2.25, 14.86], [0.0, 5.85, 14.86], [-2.51, 12.15, 14.86], [0.0, 0.0, 14.86], [-2.51, 10.8, 14.86], [2.51, 5.4, 14.86], [-5.01, 8.1, 17.37], [-2.51, 10.35, 17.37], [2.51, 5.85, 17.37], [0.0, 4.05, 17.37], [-2.51, 8.1, 17.37], [0.0, 2.7, 17.37], [0.0, 5.4, 17.37], [-2.51, 8.1, 19.87], [0.0, 2.25, 19.87], [0.0, 5.85, 19.87], [2.51, 4.05, 19.87], [-5.01, 8.1, 19.87], [-2.51, 10.8, 19.87], [2.51, 5.4, 19.87], [0.0, 0.0, 22.38], [-2.51, 10.35, 22.38], [2.51, 5.85, 22.38], [0.0, 4.05, 22.38], [-2.51, 8.1, 22.38], [0.0, 2.7, 22.38], [0.0, 5.4, 22.38], [-2.52, 8.1, 24.83], [-0.02, 2.27, 24.89], [0.02, 5.8, 24.87], [-2.51, 12.14, 24.9], [5.0, 8.1, 24.85], [-2.52, 10.79, 24.92], [2.51, 5.39, 24.85], [-5.01, 8.1, 27.11], [-2.48, 10.33, 27.55], [2.48, 5.98, 27.77], [-0.02, 3.91, 27.37], [-2.46, 8.1, 27.26], [-0.02, 2.56, 27.43], [0.0, 5.26, 27.35], [0.0, 8.1, 7.47], [2.51, 10.29, 7.33], [-2.5, 5.9, 7.33], [-0.0, 12.14, 7.34], [2.5, 8.09, 7.44], [-0.01, 10.79, 7.39], [0.0, 13.49, 7.4], [2.51, 8.1, 9.89], [0.0, 10.37, 9.84], [0.0, 13.92, 9.84], [-2.51, 4.05, 9.85], [0.0, 8.1, 9.86], [2.5, 10.8, 9.85], [-2.5, 5.39, 9.86], [0.0, 8.1, 12.35], [2.51, 10.35, 12.35], [-2.51, 5.85, 12.35], [0.0, 12.15, 12.35], [2.51, 8.1, 12.35], [0.0, 10.8, 12.35], [0.0, 13.49, 12.35], [2.51, 8.1, 14.86], [0.0, 10.35, 14.86], [0.0, 13.95, 14.86], [2.51, 12.15, 14.86], [0.0, 8.1, 14.86], [2.51, 10.8, 14.86], [-2.51, 5.4, 14.86], [0.0, 8.1, 17.37], [2.51, 10.35, 17.37], [-2.51, 5.85, 17.37], [0.0, 12.15, 17.37], [2.51, 8.1, 17.37], [0.0, 10.8, 17.37], [0.0, 13.49, 17.37], [2.51, 8.1, 19.87], [0.0, 10.35, 19.87], [0.0, 13.95, 19.87], [2.51, 12.15, 19.87], [0.0, 8.1, 19.87], [2.51, 10.8, 19.87], [-2.51, 5.4, 19.87], [0.0, 8.1, 22.38], [2.51, 10.35, 22.38], [-2.51, 5.85, 22.38], [0.0, 12.15, 22.38], [2.51, 8.1, 22.38], [0.0, 10.8, 22.38], [0.0, 13.49, 22.38], [2.5, 8.1, 24.85], [0.02, 10.39, 24.87], [-0.02, 13.93, 24.89], [-2.51, 4.06, 24.91], [-0.01, 8.1, 24.82], [2.51, 10.81, 24.86], [-2.52, 5.41, 24.92], [-0.04, 8.09, 27.04], [2.48, 10.23, 27.76], [-2.48, 5.88, 27.56], [-0.02, 12.3, 27.37], [2.41, 8.1, 27.26], [-0.0, 10.95, 27.35], [-0.03, 13.65, 27.43], [3.09, 6.5, 48.72], [1.59, 4.88, 48.13], [0.48, 6.5, 47.49], [-0.64, 4.88, 46.86], [2.82, 4.88, 46.15], [-0.04, 4.87, 44.66], [-1.58, 6.49, 43.97], [2.32, 6.5, 43.35], [1.2, 4.89, 42.73], [-0.32, 6.51, 42.04], [1.86, 4.88, 40.55], [0.33, 6.49, 39.86], [-0.78, 4.88, 39.24], [-1.9, 6.51, 38.62], [1.59, 6.51, 37.93], [-1.24, 6.5, 36.44], [2.24, 6.49, 35.74], [1.13, 4.88, 35.12], [0.01, 6.5, 34.49], [-1.53, 4.89, 33.8], [0.67, 6.48, 32.28], [-0.92, 4.87, 31.61], [2.98, 4.86, 30.9], [1.9, 6.46, 30.15], [0.27, 4.85, 29.73], [3.09, 9.74, 48.72], [1.59, 8.12, 48.13], [0.48, 9.74, 47.49], [-0.64, 8.12, 46.86], [2.82, 8.12, 46.15], [-0.04, 8.11, 44.66], [-1.58, 9.73, 43.97], [2.32, 9.74, 43.35], [1.2, 8.13, 42.73], [-0.32, 9.75, 42.04], [1.86, 8.12, 40.55], [0.33, 9.73, 39.86], [-0.78, 8.12, 39.24], [-1.9, 9.75, 38.62], [1.59, 9.75, 37.93], [-1.24, 9.74, 36.44], [2.24, 9.73, 35.74], [1.13, 8.12, 35.12], [0.01, 9.74, 34.49], [-1.54, 8.12, 33.83], [0.67, 9.76, 32.28], [-0.95, 8.12, 31.69], [2.97, 8.12, 30.87], [1.9, 9.78, 30.15], [0.34, 8.12, 29.83], [-1.93, 4.88, 48.72], [1.59, 11.36, 48.13], [0.48, 12.98, 47.49], [-0.64, 11.36, 46.86], [2.82, 11.36, 46.15], [-0.04, 11.35, 44.66], [-1.58, 12.97, 43.97], [-2.69, 4.88, 43.35], [1.2, 11.37, 42.73], [-0.32, 12.98, 42.04], [1.86, 11.36, 40.55], [0.33, 12.97, 39.86], [-0.78, 11.36, 39.24], [-1.9, 12.99, 38.62], [1.59, 12.98, 37.93], [-1.24, 12.98, 36.44], [-2.77, 4.88, 35.74], [1.13, 11.36, 35.12], [0.01, 12.98, 34.49], [-1.53, 11.35, 33.8], [0.66, 13.0, 32.27], [-0.92, 11.38, 31.61], [2.98, 11.38, 30.9], [1.95, 13.01, 30.14], [0.27, 11.39, 29.73], [-1.93, 8.12, 48.72], [-3.43, 6.5, 48.13], [-4.54, 8.12, 47.49], [-0.64, 14.6, 46.86], [-2.2, 6.5, 46.15], [-0.04, 14.59, 44.66], [3.43, 8.11, 43.97], [-2.69, 8.12, 43.35], [-3.81, 6.51, 42.73], [4.69, 8.13, 42.04], [-3.16, 6.5, 40.55], [-4.68, 8.11, 39.86], [-0.78, 14.6, 39.24], [3.11, 8.13, 38.62], [-3.42, 8.13, 37.93], [3.77, 8.12, 36.44], [-2.77, 8.11, 35.74], [-3.88, 6.5, 35.12], [-0.0, 0.02, 34.52], [3.47, 6.49, 33.81], [-4.45, 8.12, 32.34], [4.02, 6.5, 31.61], [-2.04, 6.52, 30.98], [-3.2, 8.12, 30.48], [0.33, 14.56, 29.74], [-1.93, 11.36, 48.72], [-3.43, 9.74, 48.13], [0.48, 3.26, 47.49], [-0.64, 1.64, 46.86], [-2.2, 9.74, 46.15], [-0.04, 1.64, 44.66], [-1.58, 3.26, 43.97], [-2.69, 11.36, 43.35], [-3.81, 9.75, 42.73], [-0.32, 3.27, 42.04], [-3.16, 9.74, 40.55], [0.33, 3.26, 39.86], [-0.78, 1.65, 39.24], [-1.9, 3.27, 38.62], [1.59, 3.27, 37.93], [-1.24, 3.26, 36.44], [-2.77, 11.35, 35.74], [-3.88, 9.74, 35.12], [0.01, 3.26, 34.49], [3.47, 9.75, 33.81], [0.66, 3.25, 32.27], [-0.99, 1.64, 31.61], [-2.04, 9.73, 30.98], [1.95, 3.23, 30.15], [0.32, 1.68, 29.74]], "largest_force_eV_per_A": 0.043}, "run_times": ["structure search with the learned potential PET-MAD and D3 (251 atoms): 409 s on 16 vCPUs (AMD EPYC).", "r²SCAN+rVV10 potentials and edges of a bulk crystal in our DFT code, 2 runs (5 to 7 atoms): 4 to 5 s each on 16 vCPUs (AMD EPYC).", "HSE06 band edges of a bulk crystal in our DFT code, 2 runs (5 to 7 atoms): 7 to 16 s each on 16 vCPUs (AMD EPYC, Intel Xeon).", "r²SCAN+rVV10 relaxation of a slab in our DFT code, 3 runs (125 to 251 atoms): 85 to 1,821 s each on 16 vCPUs (AMD EPYC, Intel Xeon).", "r²SCAN+rVV10 single point of a slab in our DFT code (251 atoms): 1,423 s on 60 vCPUs (Intel Xeon).", "r²SCAN+rVV10 single point of a slab in our DFT code, 2 runs (125 to 126 atoms): 116 to 131 s each on 16 vCPUs (AMD EPYC, Intel Xeon)."]}